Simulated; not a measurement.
{"formula": "Ga2SbS4", "space_group": "P4/nnc", "property": "effective masses", "method": {"name": "r²SCAN without spin–orbit coupling or phonons, as the bare bands' conductivity masses, averaged over each edge's carriers at 300 K", "program": "The DFT code and BoltzTraP2 26.3.1", "known_error": "In our tests against HSE06 with spin–orbit coupling, r²SCAN's mean masses were 8% off for the electrons of 12 semiconductors and 13% off for the holes of nine, which were mostly too light."}, "notes": ["A carrier's mass is the harmonic mean over directions.", "The distance to the next band is the least at one k-point, among the states within 0.1 eV of the edge.", "Spin–orbit coupling on its heavy atoms can change the masses markedly.", "Spin–orbit coupling splits a degenerate valence top, and can make the holes' density-of-states mass lighter.", "Coordinates of k are in the reciprocal axes of the conventional cell.", "The remaining notes are on the crystal's structure and ground state.", "The gap in r²SCAN is typically 20 to 30% too narrow, by our tests.", "With spin–orbit coupling a gap in r²SCAN is usually too narrow, so it needn't be nearer the real one than the gap without."], "values": {"electron_mass_mₑ": 2.9, "electron_masses_by_direction_mₑ": {"in the ab plane": 3.8, "along c": 1.9}, "electron_density_of_states_mass_mₑ": 6.1, "effective_density_of_conduction_states_at_300_K_per_cm3": 3.8e+20, "conduction_bottom_at": "near k = (0.4, 0, 0)", "distance_to_the_next_conduction_band_eV": 0.0, "hole_mass_mₑ": 2.4, "hole_masses_by_direction_mₑ": {"in the ab plane": 1.9, "along c": 5.1}, "hole_density_of_states_mass_mₑ": 3.8, "effective_density_of_valence_states_at_300_K_per_cm3": 1.9e+20, "valence_top_at": "A", "distance_to_the_next_valence_band_eV": 0.0}, "structure": {"origin_choice": 2, "cell": {"a": 7.486, "c": 12.097}, "sites": [["Ga", "4c", 0.25, 0.75, 0.75], ["Ga", "4d", 0.25, 0.75, 0], ["Sb", "4e", 0.25, 0.25, 0.1241], ["S", "16k", 0.0847, 0.59, 0.6258]], "relaxed_in": "r²SCAN", "starting_structure": "a guess, made by putting other elements into another crystal's structure, and relaxing or resizing it with learned potentials"}, "ground_state": {"method": "r²SCAN", "program": "dft", "energy_above_hull_meV_per_atom": 0, "magnetic_order": "none"}, "notes_on_the_results": {"notes": ["Two bands meet at the valence top."]}, "run_times": {"this_property": ["r²SCAN single point with band energies, 6 runs (28 atoms, 18 k-points): from 14 s (bands at 18 k-points) to 74 s (bands at 320 k-points) on 16 vCPUs (AMD EPYC), summing to 4.8 min.", "r²SCAN single point with band energies (28 atoms, 18 k-points, bands at 1 k-point): 16 s on 4 vCPUs (AMD EPYC).", "BoltzTraP2, band interpolation and Boltzmann transport (28 atoms, 10 bands, 449 irreducible k-points): 9 s on 4 vCPUs (AMD EPYC).", "Together these used 79 vCPU-minutes."]}}